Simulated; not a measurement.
{"capacitor": "A film of wurtzite Al₀.₆₇Sc₀.₃₃N (0001), 8 cation planes thick, at the polar bulk's lattice, between Ti-ended TiN(111) electrodes, polarised upwards, with one N vacancy in the layer of cation plane 2", "model": "It's a periodic stack at 0 K, which starts as one domain with abrupt, coherent interfaces, though the search may move their outermost anions. One slab of the electrode joins the film's top to the next image's bottom, which shorts the capacitor. The cell's area is 55.3 Å², each plane has 6 of the film's cations, and the electrodes are strained onto it. The alloy is one ordered arrangement, with the same composition in every layer, and its rarer cations in zigzag chains of neighbours across the film, so its gap can differ from a random alloy's. Unless a change is named, the film starts stoichiometric, in whole bilayers. Polarisation is counted from the flat, layered form's, so it points to the metal-polar face.", "method": "Plane-wave PAW DFT in VASP 6.6.1 at 520 eV, with 3 irreducible k-points, Gaussian smearing of 0.15 eV and no spin. For each face the learned potential PET-MAD proposed structures, from a basin-hopping search of the registry and the outermost atoms' places, at one orientation of the electrode. Where it found several low ones, they were ranked by three DFT steps each, in a film of 6 cation planes whose middle was held as in the bulk. The whole stack's atoms and its third cell vector were then relaxed in r²SCAN+rVV10, with PET-MAD proposing the steps. Every other method is a single point on that structure. In that relaxed stack PET-MAD tried 6 anions to take. After three DFT steps its best starts had 0.00 eV and 0.00 eV (from the unrelaxed site) over the one that was relaxed in r²SCAN+rVV10, as a neutral cell. The defect repeats every 55 Å² (1.8×10¹⁴ cm⁻²), with its nearest image 5.6 Å away. A defect can trade electrons with the electrodes, and a charged one is then a sheet of charge, which can cost more than a dilute one would. The N goes to N₂ at 0 K, with no zero-point energy or correction of the molecule's binding. Where atoms took each other's sites, the defect is given where it ended. The emptied site is carried with the cation planes beside it. The bands' shifts are those of the electrostatic potential at the cations. A barrier is the distance from the Fermi level to the film's band edge, extrapolated to its outermost cations along the straight line of the electrostatic potential at its middle's atoms, whose slope is the field. In a polar (001) fluorite that line is fitted with a tail from each face, which falls to 31% a plane, so its field is the one that the middle would have without the faces' distortions. r²SCAN+rVV10's edges are those of a crystal that repeats the film's middle, on a Γ-centred mesh and without spin–orbit coupling. A layer's offset is null where it lacks a fifth or more of the bulk's anions.", "known_errors": "These energies have no measured values to be checked against. Faces of nearly the same energy can have very different barriers, and the search can miss a lower one. Between HfO₂, Hf₀.₅Zr₀.₅O₂ and ZrO₂ on one electrode, beyond the usual shift between those films, 30% of the barriers differed by over 0.25 eV (14% of their mean), and the worst by 2.5 eV, which can reverse the change on switching. So such a difference may come from the face that was found, and not from the film or electrode.", "numerical_checks": "The relaxation took 4 DFT points, and left a largest force of 0.022 eV/Å. A single point with spin ended with no moment over 0.05 µB.", "doubts": ["The electrode is strained by up to 5.6%."], "the_film's_bulk": {"lattice": "stress-free", "atoms_in_its_cell": 12, "that_cell's_r²SCAN+rVV10_edges_A": [5.636, 5.657, 4.96], "angles_deg": [90.0, 90.0, 119.9], "gaps_eV": {"r²SCAN+rVV10": 3.28, "PBEsol": 2.8, "LDA": 2.75, "RPBE": 2.94, "TASK": 3.93, "HSE06": 4.2}, "the_polar_phase's_r²SCAN+rVV10_polarisation_across_the_film_uC_per_cm2": 106.3, "its_PBEsol_optical_permittivity": 5.7}, "the_electrodes": {"crystal": "rock-salt TiN", "face": "Ti-ended TiN(111)", "r²SCAN+rVV10_bulk_a_b_c_A": [4.222, 4.222, 4.222], "principal_strains_to_fit_the_film_percent": [-5.1, -5.6], "atomic_planes": 7, "atoms_in_its_first_plane": {"Ti": 8}}, "energy_to_make_it_eV": {"r²SCAN+rVV10": 5.03, "PBEsol": 4.47, "LDA": 4.97, "RPBE": 3.81, "the_methods_agree_in_sign": "yes", "PBEsol_on_a_finer_k-mesh": 4.48}, "without_the_defect": {"outcome": "It stays polar, with 106% of the bulk's polarisation across its middle.", "r²SCAN+rVV10_barriers_at_the_bottom_and_top_eV": {"for_electrons": [0.73, 1.78], "for_holes": [2.67, 1.62]}, "r²SCAN+rVV10_upward_field_MV_per_cm": 6.0}, "r²SCAN+rVV10_surroundings": {"the_emptied_site": {"height_above_the_bottom_cation_plane_A": 2.18, "its_nearest_atoms_before_A": "Al 1.90; Al 1.90; Sc 2.13; Sc 2.15; Sc 2.71; N 2.99; N 2.99", "and_after_A": "Al 1.91; Al 1.91; Sc 2.18; Sc 2.23; Sc 2.81; N 2.98; N 2.98"}, "electrons_that_the_electrode's_own_atoms_gain_at_the_bottom_and_top_by_Bader": [0.24, 0.0], "cation_planes_from_the_bottom": {"height_A": [0.0, 2.48, 4.99, 7.5, 10.01, 12.51, 15.01, 17.53], "cations'_offset_above_their_layer's_anions_A": [0.56, 0.53, 0.55, 0.56, 0.55, 0.55, 0.54, 0.58], "that_offset_in_the_bulk_A": [0.5, 0.5, 0.5, 0.5, 0.5, 0.5, 0.5, 0.5], "states_at_the_Fermi_level_per_eV_and_cation": [0.069, 0.03, 0.0016, 0.00019, 0.00019, 0.00088, 0.0057, 0.02], "cations'_mean_Bader_charge_e": [2.11, 1.99, 2.22, 2.22, 2.23, 2.23, 2.22, 1.73], "that_offset_without_the_defect_A": [0.63, 0.53, 0.53, 0.54, 0.54, 0.54, 0.53, 0.56], "the_defect's_shift_of_the_bands_against_the_Fermi_level_eV": [-0.08, -0.48, -0.36, -0.31, -0.24, -0.16, -0.09, -0.05]}}, "r²SCAN+rVV10_structure": {"formula": "Sc16N71Al32Ti32", "cell_A": [[5.636, 0.0, 0.0], [0.0, 9.81, 0.0], [0.224, -4.879, 30.039]], "only_these_atoms_are_printed": "those within 4.5 Å of the defect", "the_emptied_site_x_y_z_A": [5.5, 0.01, 2.18], "atoms_x_y_z_A": "N 4.52 8.02 -0.83; N 4.52 1.80 -0.80; Sc 5.51 0.01 -0.05; N 1.94 0.01 -0.04; Al 2.77 1.68 0.00; Al 2.77 8.15 0.00; Al 5.60 3.24 0.01; Al 5.61 6.58 0.01; N 0.17 3.03 1.86; N 2.99 1.85 1.86; N 0.17 6.80 1.86; N 2.99 7.98 1.86; Sc 2.04 0.01 2.30; Al 1.91 3.22 2.56; Al 1.91 6.61 2.56; Al 4.71 1.70 2.57; Al 4.71 8.12 2.57; N 1.83 3.11 4.41; N 4.65 1.78 4.41; N 1.83 6.72 4.41; N 4.65 8.05 4.41; N 2.06 0.01 4.48; Sc 0.00 0.01 4.98; Al 0.06 3.25 5.02; Al 2.86 1.66 5.02; Al 0.05 6.58 5.02; Al 2.86 8.16 5.02"}, "run_times": ["r²SCAN+rVV10 relaxation of the film's bulk crystal in VASP (12 atoms): 1,844 s on 32 vCPUs (AMD EPYC).", "r²SCAN+rVV10, PBEsol, LDA, RPBE, TASK band edges of the film's bulk crystal in VASP (12 atoms): 82 s on 32 vCPUs (Intel Xeon).", "HSE06 band edges of the film's bulk crystal in VASP (12 atoms): 927 s on 32 vCPUs (AMD EPYC).", "r²SCAN+rVV10 Berry phases and PBEsol optical permittivity of the film's bulk crystal in VASP (12 atoms): 672 s on 32 vCPUs (AMD EPYC).", "r²SCAN+rVV10 relaxation of an electrode's bulk crystal in VASP (8 atoms): 752 s on 16 vCPUs (AMD EPYC).", "r²SCAN+rVV10 relaxation and single points of a molecule in VASP (2 atoms): 178 s on 16 vCPUs (AMD EPYC).", "search for an interface's structure with the learned potential PET-MAD, 2 runs (104 atoms): 495 to 572 s each on 32 vCPUs (AMD EPYC, Intel Xeon).", "first relaxation of a capacitor with the learned potential PET-MAD, 5 runs (128 to 152 atoms): 16 to 29 s each on 8 vCPUs (AMD EPYC).", "r²SCAN+rVV10 relaxation of a capacitor in VASP, with steps from PET-MAD, 7 runs (128 to 152 atoms): 1,398 to 3,572 s each on 32 vCPUs (AMD EPYC, Intel Xeon).", "search for a defect's site with the learned potential PET-MAD (152 atoms): 70 s on 32 vCPUs (Intel Xeon).", "r²SCAN+rVV10 single point of a capacitor in VASP, with Bader charges by critic2, 2 runs (151 to 152 atoms): 1,174 to 1,287 s each on 32 vCPUs (Intel Xeon).", "PBEsol, LDA, RPBE single points of a capacitor in VASP, 2 runs (151 to 152 atoms): 909 to 1,309 s each on 32 vCPUs (Intel Xeon).", "PBEsol single point of a capacitor in VASP, 2 runs (151 to 152 atoms): 941 to 1,028 s each on 32 vCPUs (Intel Xeon).", "r²SCAN+rVV10 single point of a capacitor with spin in VASP, 2 runs (151 to 152 atoms): 1,949 to 2,664 s each on 32 vCPUs (AMD EPYC, Intel Xeon).", "TASK single point of a capacitor in VASP (152 atoms): 976 s on 32 vCPUs (AMD EPYC).", "r²SCAN+rVV10 band edges and Berry phase of a crystal that repeats the film's middle in VASP (12 atoms): 92 s on 32 vCPUs (AMD EPYC)."]}